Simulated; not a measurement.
{"series": "added HX (12.0 per nm²), on bare amorphous InGaZnO₄", "what_changes": "the halogen X", "about": "These values are gathered from the members' own records, and the series may have further members that aren't given here. A pair of members is compared in the methods that have both. The methods disagree on it if two put it in opposite orders, each by more than any stated margin, and it's otherwise too close to tell if one is within that margin. Signs are counted likewise. A percentage is null where the mean size is within the margin. Agreement between methods doesn't show that they're right.", "quantities": [{"quantity": "the mean energy of HX(g) → HX(surface, split or whole), in eV", "methods_and_checks": ["r²SCAN+rVV10, on the lowest structures that a search on learned potentials and DFT's relaxations found. A mean or a change counts from the starting surface. RPBE, rev-vdW-DF2 and HSE06 are single points on the r²SCAN+rVV10 structures and lattice, and of those only rev-vdW-DF2 has dispersion. The cell keeps the untreated lattice, so a modified layer can be strained. Energies have no zero-point, thermal or spin–orbit terms, and none is a barrier. These values haven't been checked against measurements."], "members": [{"member": "F", "note": "Back bonds broken in the cell: 11. Added atoms that lie beneath a neighbour, other than H on N, O or a halogen: 5. Atoms other than H, N, O, S and halogens that lie over 1.2 Å from the starting places that they best match: 1 Ga (up to 1.4 Å), 1 In (up to 2.9 Å) and 1 Zn (up to 1.2 Å). Still whole: 0 of the 14 HF. New bonds among the surface's own atoms: 1 In–O and 1 Zn–O. Formed, and still on the surface: 3 H₂O (2 bonded to an atom of the surface).", "r²SCAN+rVV10": -1.49, "RPBE": -0.84, "rev-vdW-DF2": -1.24, "HSE06": -1.19}, {"member": "Cl", "note": "Back bonds broken in the cell: 19. Added atoms that lie beneath a neighbour, other than H on N, O or a halogen: 6. Atoms other than H, N, O, S and halogens that lie over 1.2 Å from the starting places that they best match: 1 Ga (up to 2.0 Å), 1 In (up to 6.6 Å; 1 lifted by over 1.5 Å, and at most 4.4) and 3 Zn (up to 7.2 Å; 3 lifted by over 1.5 Å, and at most 5.7). Still whole: 0 of the 14 HCl. New bonds among the surface's own atoms: 1 In–O, 2 Zn–O and 2 Ga–O. Formed, and still on the surface: 3 H₂O (2 bonded to an atom of the surface).", "r²SCAN+rVV10": -1.54, "RPBE": -1.06, "rev-vdW-DF2": -1.39, "HSE06": -1.38}, {"member": "Br", "note": "Back bonds broken in the cell: 19. Added atoms that lie beneath a neighbour, other than H on N, O or a halogen: 6. Atoms other than H, N, O, S and halogens that lie over 1.2 Å from the starting places that they best match: 1 Ga (up to 2.0 Å), 1 In (up to 6.8 Å; 1 lifted by over 1.5 Å, and at most 4.7) and 3 Zn (up to 7.4 Å; 3 lifted by over 1.5 Å, and at most 6.0). Still whole: 0 of the 14 HBr. New bonds among the surface's own atoms: 1 In–O, 2 Zn–O and 2 Ga–O. Formed, and still on the surface: 3 H₂O (2 bonded to an atom of the surface).", "r²SCAN+rVV10": -1.66, "RPBE": -1.11, "rev-vdW-DF2": -1.5, "HSE06": -1.47}], "agreement": {"margin": 0.03, "all methods": {"on_each_member's_sign": {"agree": 3, "disagree": 0}, "on_each_pair's_order": {"agree": 3, "disagree": 0}}, "RPBE against r²SCAN+rVV10": {"on_each_member's_sign": {"agree": 3, "disagree": 0}, "on_each_pair's_order": {"agree": 3, "disagree": 0}, "mean_difference": 0.56, "mean_absolute_difference_as_percent_of_the_mean_size": 35.8, "mean_absolute_difference_in_changes_between_members_as_percent_of_their_mean_size": 100.0}, "rev-vdW-DF2 against r²SCAN+rVV10": {"on_each_member's_sign": {"agree": 3, "disagree": 0}, "on_each_pair's_order": {"agree": 3, "disagree": 0}, "mean_difference": 0.187, "mean_absolute_difference_as_percent_of_the_mean_size": 11.9, "mean_absolute_difference_in_changes_between_members_as_percent_of_their_mean_size": 58.8}, "HSE06 against r²SCAN+rVV10": {"on_each_member's_sign": {"agree": 3, "disagree": 0}, "on_each_pair's_order": {"agree": 3, "disagree": 0}, "mean_difference": 0.217, "mean_absolute_difference_as_percent_of_the_mean_size": 13.9, "mean_absolute_difference_in_changes_between_members_as_percent_of_their_mean_size": 82.4}}}, {"quantity": "the rise of the vacuum level over the slab's inside, in eV", "methods_and_checks": ["r²SCAN+rVV10, on the lowest structures that a search on learned potentials and DFT's relaxations found. A mean or a change counts from the starting surface. RPBE, rev-vdW-DF2 and HSE06 are single points on the r²SCAN+rVV10 structures and lattice, and of those only rev-vdW-DF2 has dispersion. The cell keeps the untreated lattice, so a modified layer can be strained. Energies have no zero-point, thermal or spin–orbit terms, and none is a barrier. These values haven't been checked against measurements. A rebuilt layer's shift of levels depends on the structure that its search ended in, which all the methods share. In 76 such layers a second search moved it by a mean 22% (0.24 eV) in r²SCAN+rVV10, and by up to 2 eV, with a change of sign. It moved 78 plain overlayers' shifts by a mean 4%, and seven of those by 0.05 to 0.5 eV."], "members": [{"member": "F", "r²SCAN+rVV10": 0.92, "RPBE": 0.92, "rev-vdW-DF2": 0.86, "HSE06": 1.01}, {"member": "Cl", "r²SCAN+rVV10": 0.45, "RPBE": 0.51, "rev-vdW-DF2": 0.4, "HSE06": 0.5}, {"member": "Br", "r²SCAN+rVV10": 0.39, "RPBE": 0.44, "rev-vdW-DF2": 0.31, "HSE06": 0.44}], "agreement": {"margin": 0.03, "all methods": {"on_each_member's_sign": {"agree": 3, "disagree": 0}, "on_each_pair's_order": {"agree": 3, "disagree": 0}}, "RPBE against r²SCAN+rVV10": {"on_each_member's_sign": {"agree": 3, "disagree": 0}, "on_each_pair's_order": {"agree": 3, "disagree": 0}, "mean_difference": 0.0367, "mean_absolute_difference_as_percent_of_the_mean_size": 6.2, "mean_absolute_difference_in_changes_between_members_as_percent_of_their_mean_size": 11.3}, "rev-vdW-DF2 against r²SCAN+rVV10": {"on_each_member's_sign": {"agree": 3, "disagree": 0}, "on_each_pair's_order": {"agree": 3, "disagree": 0}, "mean_difference": -0.0633, "mean_absolute_difference_as_percent_of_the_mean_size": 10.8, "mean_absolute_difference_in_changes_between_members_as_percent_of_their_mean_size": 5.7}, "HSE06 against r²SCAN+rVV10": {"on_each_member's_sign": {"agree": 3, "disagree": 0}, "on_each_pair's_order": {"agree": 3, "disagree": 0}, "mean_difference": 0.0633, "mean_absolute_difference_as_percent_of_the_mean_size": 10.8, "mean_absolute_difference_in_changes_between_members_as_percent_of_their_mean_size": 7.5}}}, {"quantity": "the energy to take off InX₃(g), in eV", "methods_and_checks": ["r²SCAN+rVV10. Each value is one local removal from the lowest structure that a search found, with ligands from within 5 Å. What stays behind was only relaxed, so a value is an upper bound, and can jump by several eV between members with the atom that was within reach and how well its hole heals. All the methods share those structures, so their agreement doesn't make such a jump a trend in etching. None has been checked against a measurement. RPBE, rev-vdW-DF2 and HSE06 are single points on the r²SCAN+rVV10 structures and lattice, and of those only rev-vdW-DF2 has dispersion. The cell keeps the untreated lattice, so a modified layer can be strained. Energies have no zero-point, thermal or spin–orbit terms, and none is a barrier."], "members": [{"member": "F", "note": "Bonds cut: 3 In–O, 2 Zn–F and 1 Ga–F. It had 3 of its 3 ligands already.", "r²SCAN+rVV10": 4.93, "RPBE": 2.51, "rev-vdW-DF2": 3.96, "HSE06": 3.84}, {"member": "Cl", "note": "Bonds cut: 2 In–Cl and 1 Zn–Cl. It had 3 of its 3 ligands already.", "r²SCAN+rVV10": 2.26, "RPBE": 0.95, "rev-vdW-DF2": 1.91, "HSE06": 1.49}, {"member": "Br", "note": "Bonds cut: 2 In–Br and 1 Zn–Br. It had 3 of its 3 ligands already.", "r²SCAN+rVV10": 2.03, "RPBE": 0.29, "rev-vdW-DF2": 1.64, "HSE06": 1.05}], "agreement": {"margin": 0.03, "all methods": {"on_each_member's_sign": {"agree": 3, "disagree": 0}, "on_each_pair's_order": {"agree": 3, "disagree": 0}}, "RPBE against r²SCAN+rVV10": {"on_each_member's_sign": {"agree": 3, "disagree": 0}, "on_each_pair's_order": {"agree": 3, "disagree": 0}, "mean_difference": -1.82, "mean_absolute_difference_as_percent_of_the_mean_size": 59.3, "mean_absolute_difference_in_changes_between_members_as_percent_of_their_mean_size": 38.3}, "rev-vdW-DF2 against r²SCAN+rVV10": {"on_each_member's_sign": {"agree": 3, "disagree": 0}, "on_each_pair's_order": {"agree": 3, "disagree": 0}, "mean_difference": -0.57, "mean_absolute_difference_as_percent_of_the_mean_size": 18.5, "mean_absolute_difference_in_changes_between_members_as_percent_of_their_mean_size": 21.4}, "HSE06 against r²SCAN+rVV10": {"on_each_member's_sign": {"agree": 3, "disagree": 0}, "on_each_pair's_order": {"agree": 3, "disagree": 0}, "mean_difference": -0.947, "mean_absolute_difference_as_percent_of_the_mean_size": 30.8, "mean_absolute_difference_in_changes_between_members_as_percent_of_their_mean_size": 11.0}}}, {"quantity": "the energy to take off GaX₃(g), in eV", "methods_and_checks": ["r²SCAN+rVV10. Each value is one local removal from the lowest structure that a search found, with ligands from within 5 Å. What stays behind was only relaxed, so a value is an upper bound, and can jump by several eV between members with the atom that was within reach and how well its hole heals. All the methods share those structures, so their agreement doesn't make such a jump a trend in etching. None has been checked against a measurement. RPBE, rev-vdW-DF2 and HSE06 are single points on the r²SCAN+rVV10 structures and lattice, and of those only rev-vdW-DF2 has dispersion. The cell keeps the untreated lattice, so a modified layer can be strained. Energies have no zero-point, thermal or spin–orbit terms, and none is a barrier."], "members": [{"member": "F", "note": "Bonds cut: 3 Ga–O, 1 In–F and 1 Zn–F. It had 3 of its 3 ligands already.", "r²SCAN+rVV10": 4.12, "RPBE": 1.81, "rev-vdW-DF2": 3.34, "HSE06": 3.04}, {"member": "Cl", "note": "Bonds cut: 3 Ga–O, 1 Ga–Cl, 1 In–Cl and 2 Zn–Cl. It had 1 of its 3 ligands, and took 2 from other atoms.", "r²SCAN+rVV10": 3.35, "RPBE": 1.18, "rev-vdW-DF2": 2.88, "HSE06": 2.26}, {"member": "Br", "note": "Bonds cut: 3 Ga–O, 1 Ga–Br and 1 Zn–Br. It had 1 of its 3 ligands, and took 2 from other atoms.", "r²SCAN+rVV10": 2.64, "RPBE": 0.15, "rev-vdW-DF2": 2.14, "HSE06": 1.29}], "agreement": {"margin": 0.03, "all methods": {"on_each_member's_sign": {"agree": 3, "disagree": 0}, "on_each_pair's_order": {"agree": 3, "disagree": 0}}, "RPBE against r²SCAN+rVV10": {"on_each_member's_sign": {"agree": 3, "disagree": 0}, "on_each_pair's_order": {"agree": 3, "disagree": 0}, "mean_difference": -2.32, "mean_absolute_difference_as_percent_of_the_mean_size": 68.9, "mean_absolute_difference_in_changes_between_members_as_percent_of_their_mean_size": 21.6}, "rev-vdW-DF2 against r²SCAN+rVV10": {"on_each_member's_sign": {"agree": 3, "disagree": 0}, "on_each_pair's_order": {"agree": 3, "disagree": 0}, "mean_difference": -0.583, "mean_absolute_difference_as_percent_of_the_mean_size": 17.3, "mean_absolute_difference_in_changes_between_members_as_percent_of_their_mean_size": 20.9}, "HSE06 against r²SCAN+rVV10": {"on_each_member's_sign": {"agree": 3, "disagree": 0}, "on_each_pair's_order": {"agree": 3, "disagree": 0}, "mean_difference": -1.17, "mean_absolute_difference_as_percent_of_the_mean_size": 34.8, "mean_absolute_difference_in_changes_between_members_as_percent_of_their_mean_size": 18.2}}}, {"quantity": "the energy to take off ZnX₂(g), in eV", "methods_and_checks": ["r²SCAN+rVV10. Each value is one local removal from the lowest structure that a search found, with ligands from within 5 Å. What stays behind was only relaxed, so a value is an upper bound, and can jump by several eV between members with the atom that was within reach and how well its hole heals. All the methods share those structures, so their agreement doesn't make such a jump a trend in etching. None has been checked against a measurement. RPBE, rev-vdW-DF2 and HSE06 are single points on the r²SCAN+rVV10 structures and lattice, and of those only rev-vdW-DF2 has dispersion. The cell keeps the untreated lattice, so a modified layer can be strained. Energies have no zero-point, thermal or spin–orbit terms, and none is a barrier."], "members": [{"member": "F", "note": "Bonds cut: 2 Zn–O, 1 Zn–F and 1 Ga–F. It had 2 of its 2 ligands, but by the net change it left 1 of those behind, and took 1 from other atoms.", "r²SCAN+rVV10": 3.66, "RPBE": 1.24, "rev-vdW-DF2": 2.85, "HSE06": 2.63}, {"member": "Cl", "note": "Bonds cut: 3 Zn–Cl. It had 2 of its 2 ligands already.", "r²SCAN+rVV10": 2.2, "RPBE": 1.05, "rev-vdW-DF2": 1.86, "HSE06": 1.6}, {"member": "Br", "note": "Bonds cut: 3 Zn–Br. It had 2 of its 2 ligands already.", "r²SCAN+rVV10": 2.11, "RPBE": 0.68, "rev-vdW-DF2": 1.75, "HSE06": 1.37}], "agreement": {"margin": 0.03, "all methods": {"on_each_member's_sign": {"agree": 3, "disagree": 0}, "on_each_pair's_order": {"agree": 3, "disagree": 0}}, "RPBE against r²SCAN+rVV10": {"on_each_member's_sign": {"agree": 3, "disagree": 0}, "on_each_pair's_order": {"agree": 3, "disagree": 0}, "mean_difference": -1.67, "mean_absolute_difference_as_percent_of_the_mean_size": 62.7, "mean_absolute_difference_in_changes_between_members_as_percent_of_their_mean_size": 81.9}, "rev-vdW-DF2 against r²SCAN+rVV10": {"on_each_member's_sign": {"agree": 3, "disagree": 0}, "on_each_pair's_order": {"agree": 3, "disagree": 0}, "mean_difference": -0.503, "mean_absolute_difference_as_percent_of_the_mean_size": 18.9, "mean_absolute_difference_in_changes_between_members_as_percent_of_their_mean_size": 30.3}, "HSE06 against r²SCAN+rVV10": {"on_each_member's_sign": {"agree": 3, "disagree": 0}, "on_each_pair's_order": {"agree": 3, "disagree": 0}, "mean_difference": -0.79, "mean_absolute_difference_as_percent_of_the_mean_size": 29.7, "mean_absolute_difference_in_changes_between_members_as_percent_of_their_mean_size": 27.7}}}, {"quantity": "the energy to take off H₂O(g), in eV", "methods_and_checks": ["r²SCAN+rVV10. Each value is one local removal from the lowest structure that a search found, with ligands from within 5 Å. What stays behind was only relaxed, so a value is an upper bound, and can jump by several eV between members with the atom that was within reach and how well its hole heals. All the methods share those structures, so their agreement doesn't make such a jump a trend in etching. None has been checked against a measurement. RPBE, rev-vdW-DF2 and HSE06 are single points on the r²SCAN+rVV10 structures and lattice, and of those only rev-vdW-DF2 has dispersion. The cell keeps the untreated lattice, so a modified layer can be strained. Energies have no zero-point, thermal or spin–orbit terms, and none is a barrier."], "members": [{"member": "F", "note": "Bonds cut: none. It had 2 of its 2 ligands already.", "r²SCAN+rVV10": 1.16, "RPBE": 0.47, "rev-vdW-DF2": 1.01, "HSE06": 0.85}, {"member": "Cl", "note": "Bonds cut: 1 Zn–O. It had 2 of its 2 ligands already.", "r²SCAN+rVV10": 1.08, "RPBE": 0.63, "rev-vdW-DF2": 0.98, "HSE06": 0.86}, {"member": "Br", "note": "Bonds cut: 1 Zn–O. It had 2 of its 2 ligands already.", "r²SCAN+rVV10": 0.93, "RPBE": 0.5, "rev-vdW-DF2": 0.86, "HSE06": 0.7}], "agreement": {"margin": 0.03, "all methods": {"on_each_member's_sign": {"agree": 3, "disagree": 0}, "on_each_pair's_order": {"agree": 1, "disagree": 1, "too_close_to_tell": 1}}, "RPBE against r²SCAN+rVV10": {"on_each_member's_sign": {"agree": 3, "disagree": 0}, "on_each_pair's_order": {"agree": 1, "disagree": 1, "too_close_to_tell": 1}, "mean_difference": -0.523, "mean_absolute_difference_as_percent_of_the_mean_size": 49.5, "mean_absolute_difference_in_changes_between_members_as_percent_of_their_mean_size": 113.0}, "rev-vdW-DF2 against r²SCAN+rVV10": {"on_each_member's_sign": {"agree": 3, "disagree": 0}, "on_each_pair's_order": {"agree": 2, "disagree": 0, "too_close_to_tell": 1}, "mean_difference": -0.107, "mean_absolute_difference_as_percent_of_the_mean_size": 10.1, "mean_absolute_difference_in_changes_between_members_as_percent_of_their_mean_size": 34.8}, "HSE06 against r²SCAN+rVV10": {"on_each_member's_sign": {"agree": 3, "disagree": 0}, "on_each_pair's_order": {"agree": 2, "disagree": 0, "too_close_to_tell": 1}, "mean_difference": -0.253, "mean_absolute_difference_as_percent_of_the_mean_size": 24.0, "mean_absolute_difference_in_changes_between_members_as_percent_of_their_mean_size": 39.1}}}]}